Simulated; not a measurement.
{"formula": "Al2TeO6", "space_group": "P4_2/mnm", "property": "Bader charges", "method": {"name": "r²SCAN, with Bader's analysis of the density", "program": "our DFT code", "known_error": "In our tests on over 100 crystals, our DFT code's and VASP's mean charges of an element differed by 0.01 e in the median, and by about 0.3 e at most, in perchlorates, where our DFT code's match a calculation with all the electrons."}, "notes": ["A Bader charge is not an oxidation state: in a salt it's usually smaller, and in an alloy it also counts how the atoms share the space.", "Our own script averages the atoms' charges, and gives any maximum of the density on a bond between two like atoms of a non-metal or metalloid to those atoms.", "The values leave out spin–orbit coupling.", "The remaining notes are on the crystal's structure and ground state.", "The gap in r²SCAN is typically 20 to 30% too narrow, by our tests."], "structure": {"cell": {"a": 4.455, "c": 8.724}, "sites": [["Al", "4e", 0, 0, 0.335], ["Te", "2a", 0, 0, 0], ["O", "4f", 0.3066, 0.3066, 0], ["O", "8j", 0.3038, 0.3038, 0.332]], "relaxed_in": "r²SCAN", "starting_structure": "a guess, made by putting other elements into another crystal's structure, and relaxing or resizing it with learned potentials"}, "values": {"mean_charges_e": {"Al": 2.6, "Te": 3.51, "O": -1.45}, "mean_basin_volumes_Å3": {"Al": 3.2, "Te": 8.2, "O": 12.0}}, "ground_state": {"method": "r²SCAN", "program": "our DFT code", "energy_above_hull_meV_per_atom": 0, "magnetic_order": "none"}, "run_times": {"this_property": ["Our DFT code, r²SCAN single point with Bader charges (18 atoms, 216 k-points): 17 s on 4 vCPUs (AMD EPYC)."]}}